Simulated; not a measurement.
{"series": "Local modes of N_O–Zr_Hf in polar orthorhombic HfO₂, by charge", "what_changes": "the charge", "about": "These values are gathered from the members' own records, and the series may have further members that aren't given here. A pair of members is compared in the methods that have both. The methods disagree on it if two put it in opposite orders, each by more than any stated margin, and it's otherwise too close to tell if one is within that margin. Signs are counted likewise. A percentage is null where the mean size is within the margin. Agreement between methods doesn't show that they're right.", "quantities": [{"quantity": "the harmonic wavenumber of the highest local vibrational mode of the defect's light atoms and their neighbours, in cm⁻¹", "methods_and_checks": ["Plane-wave PAW DFT in VASP, by finite displacements, in cells of 64 to 224 sites. Each method relaxes the defect itself, on one fixed lattice. A mode counts as local only outside the host's phonon bands, so a defect with none may still vibrate faster than one whose mode lies in a gap between them. Another method's value is for the mode that is highest in r²SCAN, though it may not be that method's own highest. It's r²SCAN's value times their ratio, which may be from a smaller cell or fewer k-points. A small v is a vacancy. For modes of heavier atoms, r²SCAN passed a check against 45 measured lines in semiconductors, with none in an oxide. It found no mode for one. Its harmonic values of the rest were 2.0% off on average and 9% at worst, and its changes between defects in one host were 8% off, with the right sign in 269 of the 270 that were over 3%. HSE06 was about 2% off, and PBEsol and RPBE 3 to 4% too low."], "members": [{"member": "+1", "note": "In r²SCAN it lies 2% above the host's phonon bands, but so near them that the longest longitudinal optical waves, which the cell lacks, may reach it. The light atom with the largest share is N (39%), which is nearest to O at 1.54 Å and Hf at 2.14 Å. Its form may be metastable in r²SCAN.", "r²SCAN": 801.0, "HSE06": 861.0, "PBEsol": 809.0, "RPBE": 786.0}, {"member": "+3", "note": "In r²SCAN it lies 19% above the host's phonon bands. The light atom with the largest share is N (62%), which is nearest to O at 1.45 Å and O at 1.46 Å.", "r²SCAN": 936.0, "HSE06": 1002.0, "PBEsol": 935.0, "RPBE": 912.0}], "agreement": {"margin": 10.0, "all methods": {"on_each_member's_sign": {"agree": 2, "disagree": 0}, "on_each_pair's_order": {"agree": 1, "disagree": 0}}, "HSE06 against r²SCAN": {"on_each_member's_sign": {"agree": 2, "disagree": 0}, "on_each_pair's_order": {"agree": 1, "disagree": 0}, "mean_difference": 63.0, "mean_absolute_difference_as_percent_of_the_mean_size": 7.3, "mean_absolute_difference_in_changes_between_members_as_percent_of_their_mean_size": 4.4}, "PBEsol against r²SCAN": {"on_each_member's_sign": {"agree": 2, "disagree": 0}, "on_each_pair's_order": {"agree": 1, "disagree": 0}, "mean_difference": 3.5, "mean_absolute_difference_as_percent_of_the_mean_size": 0.5, "mean_absolute_difference_in_changes_between_members_as_percent_of_their_mean_size": 6.7}, "RPBE against r²SCAN": {"on_each_member's_sign": {"agree": 2, "disagree": 0}, "on_each_pair's_order": {"agree": 1, "disagree": 0}, "mean_difference": -19.5, "mean_absolute_difference_as_percent_of_the_mean_size": 2.2, "mean_absolute_difference_in_changes_between_members_as_percent_of_their_mean_size": 6.7}}}]}